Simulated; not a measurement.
{"series": "P at the Σ3 (111)[1-10] symmetric tilt boundary of fcc metals", "what_changes": "the host", "about": "These values are gathered from the members' own records, and the series may have further members that aren't given here. A pair of members is compared in the methods that have both. The methods disagree on it if two put it in opposite orders, each by more than any stated margin, and it's otherwise too close to tell if one is within that margin. Signs are counted likewise. A percentage is null where the mean size is within the margin. Agreement between methods doesn't show that they're right.", "quantities": [{"quantity": "segregation energy, in eV: the guest's lowest form at the boundary less its lowest in the bulk, so negative where it's bound", "methods_and_checks": ["r²SCAN relaxations, from a learned potential's search, with the other methods as single points on those structures, scaled to their own lattices. They're at 0 K, with one guest in a small periodic cell. In our tests on 14 cases in metals, twice the area moved the lowest segregation energy by 0.04 eV on average (6% of the mean size, and at most 0.20 eV), and the change in the work of separation by 0.05 eV on average (5% of the mean size, and at most 0.39 eV). Harder searches on other potentials found a form over 0.05 eV lower, in the bulk or at the boundary, in none of 40 random cases, and on the faces in 1 of 40. This sort missed its lab check, of segregation energies in metals. Differences between guests' enthalpies in one metal were off by 0.43 eV, or 139% of their measured size. The median of three of our higher-energy boundaries stood for a polycrystal. Ours is the lowest site's energy at 0 K, while a measurement is made hot, and averages over many sites."], "members": [{"member": "Cu", "r²SCAN": -0.03, "PBEsol": -0.03, "RPBE": -0.02}, {"member": "Rh", "r²SCAN": -0.07, "PBEsol": -0.09, "RPBE": -0.07}, {"member": "Ir", "r²SCAN": -0.18, "PBEsol": -0.2, "RPBE": -0.18}], "agreement": {"margin": 0.05, "all methods": {"on_each_member's_sign": {"agree": 2, "disagree": 0, "too_close_to_tell": 1}, "on_each_pair's_order": {"agree": 2, "disagree": 0, "too_close_to_tell": 1}}, "PBEsol against r²SCAN": {"on_each_member's_sign": {"agree": 2, "disagree": 0, "too_close_to_tell": 1}, "on_each_pair's_order": {"agree": 2, "disagree": 0, "too_close_to_tell": 1}, "mean_difference": -0.0133, "mean_absolute_difference_as_percent_of_the_mean_size": 14.3, "mean_absolute_difference_in_changes_between_members_as_percent_of_their_mean_size": 13.3}, "RPBE against r²SCAN": {"on_each_member's_sign": {"agree": 2, "disagree": 0, "too_close_to_tell": 1}, "on_each_pair's_order": {"agree": 2, "disagree": 0, "too_close_to_tell": 1}, "mean_difference": 0.00333, "mean_absolute_difference_as_percent_of_the_mean_size": 3.6, "mean_absolute_difference_in_changes_between_members_as_percent_of_their_mean_size": 6.7}}}, {"quantity": "change in the ideal work of separation, in eV for each guest, when the boundary is parted into two free faces, with the guest in its lowest form on or just under either face", "methods_and_checks": ["r²SCAN relaxations, from a learned potential's search, with the other methods as single points on those structures, scaled to their own lattices. They're at 0 K, with one guest in a small periodic cell. In our tests on 14 cases in metals, twice the area moved the lowest segregation energy by 0.04 eV on average (6% of the mean size, and at most 0.20 eV), and the change in the work of separation by 0.05 eV on average (5% of the mean size, and at most 0.39 eV). Harder searches on other potentials found a form over 0.05 eV lower, in the bulk or at the boundary, in none of 40 random cases, and on the faces in 1 of 40. This sort passed its lab check, of the sign of a guest's effect on cohesion in metals. Most of those measurements are loose, and the size of the change is unchecked."], "members": [{"member": "Cu", "r²SCAN": -1.01, "PBEsol": -0.89, "RPBE": -0.8}, {"member": "Rh", "note": "In r²SCAN, on the faces, the cell without the guest is magnetic, which may be an artefact.", "r²SCAN": -1.81, "PBEsol": -1.62, "RPBE": -1.72}, {"member": "Ir", "r²SCAN": -3.39, "PBEsol": -3.11, "RPBE": -3.12}], "agreement": {"margin": 0.05, "all methods": {"on_each_member's_sign": {"agree": 3, "disagree": 0}, "on_each_pair's_order": {"agree": 3, "disagree": 0}}, "PBEsol against r²SCAN": {"on_each_member's_sign": {"agree": 3, "disagree": 0}, "on_each_pair's_order": {"agree": 3, "disagree": 0}, "mean_difference": 0.197, "mean_absolute_difference_as_percent_of_the_mean_size": 9.5, "mean_absolute_difference_in_changes_between_members_as_percent_of_their_mean_size": 6.7}, "RPBE against r²SCAN": {"on_each_member's_sign": {"agree": 3, "disagree": 0}, "on_each_pair's_order": {"agree": 3, "disagree": 0}, "mean_difference": 0.19, "mean_absolute_difference_as_percent_of_the_mean_size": 9.2, "mean_absolute_difference_in_changes_between_members_as_percent_of_their_mean_size": 7.6}}}]}